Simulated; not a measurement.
{"title": "Diffusion of Fe through NbB₂, as an interstitial", "series": ["Fe in conducting borides, oxides and phosphides, between the sites", "Guests in NbB₂, between the sites"], "method": "Plane-wave PAW DFT in our DFT code, in a neutral periodic cell of the ideal crystal, of fixed size, at 0 K, with no zero-point energy or spin–orbit coupling. The learned potential PET-OMat-S 1.0 proposed starting structures, and gives none of the values. r²SCAN relaxed them with quicker settings: a 2×2×2 k-mesh, a smearing of 0.2 eV, coarser grids, larger cores for a host's late metals, and plane waves that fade out around 390 eV. r²SCAN's energies are single points at those structures, on a 6×6×5 mesh (interpolated from a coarser one) with that cutoff at 510 eV and a search for lower electronic and magnetic states, and are extrapolated from a smearing of 0.1 eV to none. PBEsol, RPBE and optB86b-vdW gave single points on the coarse mesh, with spin only where r²SCAN has moments and with those structures stretched to each one's own lattice, and take r²SCAN's correction for the mesh.", "search": "The potential found 16 forms and tried 88 paths between them. r²SCAN then made 24 relaxations, screened the saddles that could matter by single points, and made 15 climbing-image elastic bands, from bent starts. No saddle's vibrations were calculated. The search lets the guest push out a host atom that stays near, but adds no other defect to the ideal crystal. This is diffusion through the perfect lattice, while in a real film grain boundaries are often much faster.", "definitions": "The migration barrier is the highest saddle of the lowest path found on which the guest can travel without end, over the defect's lowest form. The highest saddle over the guest's own element is the solution energy plus the barrier. The guest comes from body-centred cubic Fe, whose atoms' moments, in μB, are 2.6 in r²SCAN, 2.1 in PBEsol, 2.2 in RPBE and 2.1 in optB86b-vdW. A relaxation volume is by how much the defect would swell the crystal at a fixed shape (which the bulk modulus also assumes), and directions are on the conventional cell's three axes.", "known_errors": "Interstitials' barriers in compounds haven't been checked against measurements. In tests, a final mesh 1.6 times as dense moved 9 barriers by 0.01 eV on average (0.4% of their size, and 0.03 eV at most), and 21 vacancies' formation energies by 0.03 eV on average (1.4% of their size, and 0.13 eV at most). Cells of twice the size moved 14 barriers by 0.09 eV on average (3.0% of their size, and 0.39 eV at most), and 12 vacancies' formation energies by 0.07 eV on average (2.3% of their size, and 0.29 eV at most). VASP in our DFT code's place moved 7 barriers by 0.01 eV on average (0.3% of their size, and 0.02 eV at most), and 4 vacancies' formation energies by 0.01 eV on average (0.3% of their size, and 0.02 eV at most). The search can miss a lower path or form. Of 53 routes that a test searched again, twice as hard and with other potentials, 4 ended with a saddle or a resting form over 0.1 eV lower, and 2 with one that much higher, by up to 23% of the barrier. ", "host": {"name": "NbB₂", "structure": "AlB₂ type", "space_group": "P6/mmm (191)", "r²SCAN lattice constants, Å": [3.102, 3.102, 3.324], "r²SCAN bulk modulus, GPa": 297, "supercell": "192 sites, at least 12.41 Å from their images", "formation energy, eV per atom": {"r²SCAN": -0.75, "PBEsol": -0.79, "RPBE": -0.71, "optB86b-vdW": -0.74}, "r²SCAN mean Bader charges, e": {"Nb": 1.42, "B": -0.71}}, "values": {"migration barrier, eV": {"r²SCAN": 2.03, "PBEsol": 1.9, "RPBE": 2.02, "optB86b-vdW": 1.91}, "solution energy, eV": {"r²SCAN": 5.38, "PBEsol": 4.96, "RPBE": 4.88, "optB86b-vdW": 4.81}, "highest saddle over the guest's own element, eV": {"r²SCAN": 7.41, "PBEsol": 6.86, "RPBE": 6.9, "optB86b-vdW": 6.72}, "directions": "That barrier is for travel within the (0 0 1) plane or any equivalent.", "migration barrier in all three dimensions, eV": {"r²SCAN": 2.63, "PBEsol": 2.47, "RPBE": 2.54, "optB86b-vdW": 2.49}, "with the guest never resting on a host atom's site": {"lowest such form over the lowest of all, eV": {"r²SCAN": 1.76, "PBEsol": 1.83, "RPBE": 1.78, "optB86b-vdW": 1.79}, "migration barrier from that form, eV": {"r²SCAN": 0.27, "PBEsol": 0.08, "RPBE": 0.25, "optB86b-vdW": 0.12}}, "agreement": "r²SCAN, PBEsol, RPBE and optB86b-vdW put the migration barrier from 1.90 to 2.03 eV, a spread of 6% of r²SCAN's value."}, "rates": {"about": "Each is log₁₀ of a rate in s⁻¹, as ν exp(−E/kT) with that functional's energy. ν is 5.4 THz, the frequency in a sine-shaped well of the limiting hop's r²SCAN height, length and mass. That leaves out the entropy and the number of equivalent hops, which can add two or more decades, and an error of 0.1 eV is 0.75 decades at 400 °C.", "one interstitial's passages over the highest saddle": {"100 °C": {"r²SCAN": -14.7, "PBEsol": -13.0, "RPBE": -14.6, "optB86b-vdW": -13.1}, "400 °C": {"r²SCAN": -2.5, "PBEsol": -1.5, "RPBE": -2.4, "optB86b-vdW": -1.6}, "800 °C": {"r²SCAN": 3.2, "PBEsol": 3.8, "RPBE": 3.2, "optB86b-vdW": 3.8}}}, "the lowest form, in r²SCAN": {"form": "The guest is on a site of B, 0.1 Å from its centre. Empty or shared site: B (1.7 Å from the guest). An atom of B (1.9 Å from the guest) lies off the sites, 1.54 Å from an atom of B. An atom of B (1.9 Å from the guest) lies off the sites, 1.54 Å from an atom of B.", "guest's nearest atoms' distances, Å": {"B": [1.91, 1.91, 1.94, 1.94]}, "guest's moment, μB": 0.0, "relaxation volume, Å³": 16.6, "atoms around the guest (x y z from it, Å)": "B 1.61 -1.03 0.00; B -1.61 -1.03 0.00; B 0.00 1.78 0.77; B 0.00 1.78 -0.77; Nb 0.00 -1.91 -1.73; Nb -1.63 0.78 -1.84; Nb 1.63 0.78 -1.84; Nb 0.00 -1.91 1.73; Nb -1.63 0.78 1.84; Nb 1.63 0.78 1.84; B 1.44 2.56 0.00; B -1.44 2.56 0.00; B -3.11 -0.10 0.00; B 3.11 -0.10 0.00; B -1.56 -2.79 0.00; B 1.56 -2.79 0.00; B 0.00 -0.10 -3.36; B 0.00 -0.10 3.36; B -3.05 1.68 0.00; B 3.05 1.68 0.00"}, "the highest saddle, in r²SCAN": {"on a hop in which": "the guest moves 0.67 Å", "guest's nearest atoms' distances, Å": {"B": [1.95, 1.95, 2.08, 2.08], "Nb": [1.96, 2.17, 2.5]}, "guest's Bader charge, e": -0.28, "guest's Bader volume, Å³": 9.2, "guest's moment, μB": 0.0, "relaxation volume, Å³": 16.5, "atoms around the guest (x y z from it, Å)": "B -0.71 -0.09 1.81; B -0.71 -0.09 -1.82; Nb 1.30 -1.47 0.00; B 0.88 0.80 1.70; B 0.88 0.80 -1.70; Nb -0.77 2.03 0.00; Nb -2.28 -1.02 0.00; B -0.62 -1.89 1.67; B -0.62 -1.89 -1.67; B -2.23 0.82 1.71; B -2.23 0.82 -1.72; Nb 2.42 1.66 0.00; B 2.47 -0.14 1.70; B 2.47 -0.14 -1.71; B 0.89 2.60 1.69; B 0.89 2.60 -1.70; B 0.92 -2.83 1.75; B 0.92 -2.83 -1.75"}, "path": {"about": "Energies here are r²SCAN's with the quicker settings, over form A, which is the lowest with the final ones. These hops can be repeated without end, and each round advances the guest by 1.55 Å along [1 0 0] on average.", "forms": {"A": {"energy, eV": 0.0, "form": "The guest is on a site of B, 0.1 Å from its centre. Empty or shared site: B (1.7 Å from the guest). An atom of B (1.9 Å from the guest) lies off the sites, 1.54 Å from an atom of B. An atom of B (1.9 Å from the guest) lies off the sites, 1.54 Å from an atom of B."}, "B": {"energy, eV": 1.84, "form": "The guest lies off the sites, 1.46 Å from the nearest."}, "C": {"energy, eV": 1.98, "form": "The guest lies off the sites, 1.32 Å from the nearest."}}, "hops": [{"from": "B", "to": "C", "in which": "the guest moves 0.67 Å", "top, eV": 1.99}, {"from": "C", "to": "B", "in which": "the guest moves 0.67 Å", "top, eV": 1.99}, {"from": "B", "to": "B", "in which": "the guest moves 0.58 Å", "top, eV": 1.94}]}, "notes_on_the_results": {"doubts": ["In r²SCAN this ideal crystal would gain by forming vacancies at any chemical potentials, so a real one probably differs from it, and nothing is given for an equilibrium."]}, "run_times": ["r²SCAN relaxation of the perfect supercell, in our DFT code (192 atoms): 84 s on 16 vCPUs (AMD EPYC).", "r²SCAN single points at the full cutoff, on the fine mesh with a search for lower electronic states, and on the coarse mesh, in our DFT code (192 atoms): 1,303 s on 32 vCPUs (Intel Xeon).", "single points in PBEsol, RPBE, optB86b-vdW, in our DFT code (192 atoms): 372 s on 8 vCPUs (Intel Xeon).", "relaxations of a reference crystal or molecule in each functional, in our DFT code, 8 runs (1 to 36 atoms): 7 to 52 s each on 8 vCPUs (AMD EPYC).", "a search for forms and paths with the learned potential PET-OMat-S 1.0, which only proposes structures (193 atoms): 2,750 s on 8 vCPUs (AMD EPYC).", "a stretch of the search for the lowest path, which is many r²SCAN relaxations and elastic bands, in our DFT code (193 atoms): 498 s on one H100.", "r²SCAN single points at the full cutoff, on the fine mesh with a search for lower electronic states, and on the coarse mesh, in our DFT code, 5 runs (193 atoms): 40 to 43 s each on one H100.", "single points in PBEsol, RPBE, optB86b-vdW, in our DFT code (193 atoms): 42 s on one H100."]}